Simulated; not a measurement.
{"material": "I4₁/amd SrCu₂O₂(100) on P3₂21 SiO₂(10-10)", "family": "junctions of semiconductors and insulators", "design": {"substrate": "SiO2", "film": "SrCu2O2", "fit": 1}, "method": "One abrupt interface between two stoichiometric slabs in vacuum, at 0 K, with the film strained to the substrate. Indices are on the axes of each space group's standard setting. Each crystal was relaxed beforehand in r²SCAN+rVV10 in VASP. The learned potential PET-MAD ranked its faces and endings, and with D3 chose the arrangement, and but for magnetic metals and some other magnets set the film's thinning and inner displacements and each slab's far face, which DFT holds as they are. r²SCAN+rVV10 in our DFT code (PAW, 480 eV, dipole correction) relaxed up to 6 Å on each side of the interface, and the same atoms of each slab alone, for up to three pairs of endings. The values are those of the pair whose joined cell has the lowest energy in that DFT, once their unlike far faces are allowed for. The joined cells have the same atoms, and what one far face costs more than another is taken from single points of the same method, on slabs as wide as one repeat of the ending, which have those far faces, as the potential relaxed them, under the same top. Band edges are those of the unstrained bulk crystals in HSE06, plus any spin–orbit shift, lined up by the atoms' potentials in each slab's middle, and followed to the interface along any field there. The spin–orbit shifts of SrCu₂O₂ are from r²SCAN in VASP.", "check_against_measurements": {"summary": "The valence offsets were compared with published measurements on 103 pairs, whatever face was measured, and the conduction offsets on 40, many of them derived from measured gaps. They were 0.91 and 0.93 eV off (root mean square). Half of the valence offsets were within 0.38 eV, but 19 missed by over 1 eV, and the worst by 3.9 eV. Sorted afterwards, those with a face that is said to be made neutral by a partly filled plane, or with a warning of a field, did no better than predicting no change, and those with a gap of over 6 eV were about 1.2 eV off. The work and the dipole are unchecked. About a fifth of the library was added after this comparison: most of its magnets, ordered alloys and semimetals, every crystal of over 24 atoms, and those with Pr, Nd or a noble gas.", "properties": {"valence offset": {"bar": "missed, with a mean error in a change of 0.92 eV, against a bar of 0.35 and 1.76 for predicting no change", "least_change_taken_as_resolved": "0.95 eV"}, "conduction offset": {"bar": "missed, with a mean error in a change of 0.70 eV, against a bar of 0.35 and 1.42 for predicting no change", "least_change_taken_as_resolved": "0.95 eV"}}}, "known_limit": "Our DFT code often warns that a k-mesh, which is shifted off Γ, lacks the crystal's symmetry. For 107 bulk crystals with that warning, the HSE06 gaps were within 0.1 eV of VASP's. Its effect on the slabs is untested.", "warnings": ["Nothing tests how far the two crystals would react in time, or whether this interface could be grown. Other faces, endings or oxygen contents can give very different values."], "caution": "Some of these results are doubtful; see the notes after them.", "substrate": {"formula": "SiO2", "space_group": "P3_221", "lattice_lengths_A": [4.874, 4.874, 5.383], "face": "(10-10)", "cells_in_the_ending": 1, "outer_planes_before_relaxing": "O, Si at 0.6 Å, O at 1.1 Å, O at 1.7 Å", "on_the_relaxed_bare_face": "each element's outermost atom lies at a depth of 0.0 Å for O and 1.1 Å for Si", "hse06_gap_eV": 7.86, "r2scan_rvv10_gap_without_spin_orbit_coupling_eV": 6.59, "spin_orbit_coupling_included": false, "bare_ionisation_energy_eV": null, "bare_electron_affinity_eV": null}, "film": {"formula": "SrCu2O2", "space_group": "I4_1/amd", "lattice_lengths_A": [5.418, 5.418, 9.833], "face": "(100)", "cells_in_the_ending": 1, "outer_planes_before_relaxing": "Cu, Sr₂Cu₂O₄ at 1.4 Å, Cu₂ at 2.7 Å (the cut goes through a plane of Cu₂, and leaves it partly filled, with Cu)", "on_the_relaxed_bare_face": "each element's outermost atom lies at a depth of 0.0 Å for Cu, 0.4 Å for O and 0.5 Å for Sr", "note": "The lattice lengths are the unstrained crystal's, and the bare levels the strained film's.", "hse06_gap_eV": 3.09, "r2scan_rvv10_gap_without_spin_orbit_coupling_eV": 2.03, "spin_orbit_coupling_included": true, "bare_ionisation_energy_eV": 4.74, "bare_electron_affinity_eV": 1.65}, "fit": "1 cell of SrCu₂O₂(100) on 2 of SiO₂(10-10), with [010] along [0001], in 52.5 Å² and 160 atoms; the film is strained by −0.7% and −0.9% in the plane and +1.1% along its normal", "values": {"valence_offset_eV": 3.3, "conduction_offset_eV": -1.47, "work_of_separation_J_per_m2": null, "shortest_distance_across_A": 1.64, "interface_dipole_eV": null, "alignment": "straddling (type I), with the lower conduction edge in SrCu₂O₂ and the higher valence edge in SrCu₂O₂"}, "standard_errors": {}, "definitions": {"valence_offset_eV": "The film's valence edge less the substrate's.", "conduction_offset_eV": "The film's conduction edge less the substrate's.", "work_of_separation_J_per_m2": "The energy to part the interface into two relaxed slabs, with the film still strained.", "shortest_distance_across_A": "The shortest distance between an atom of the substrate and one of the film.", "interface_dipole_eV": "How far joining raises the film's levels against the substrate's, from where a common vacuum level puts them."}, "search": ["SiO₂ ends, before relaxing and in one cell of its face, in O, Si at 0.6 Å, O at 1.1 Å, O at 1.7 Å", "SrCu₂O₂ ends, before relaxing and in one cell of its face, in Cu, Sr₂Cu₂O₄ at 1.4 Å, Cu₂ at 2.7 Å (the cut goes through a plane of Cu₂, and leaves it partly filled, with Cu)"], "other_endings": null, "bonding": "shortest distance across 1.64 Å (O–Si, the film's atom first); contacts within 1.17 times their covalent radii and 0.7 Å of both atoms' shortest: O–Si 3.8 per nm² at 1.64–1.67 Å, Cu–O 3.8 per nm² at 2.00–2.03 Å, Sr–O 5.7 per nm² at 2.47–2.63 Å", "structure": {"cell_A": [[0.0, 5.383, 0.0], [-9.748, 0.0, 0.0], [0.0, 0.0, 53.76]], "symbols": "O O Si Si O O O Si O O O Si Si O O O Si O O O Si Si O O O Si O O O Si Si O O O Si O O O Si Si O O O Si O O O Si Si O O O Si O O O Si Si O O O Si O O O Si Si O O O Si O O O Si Si O O O Si O O O Si Si O O O Si O Cu Sr Sr Cu Cu O O O O Cu Cu Sr Sr Cu Cu O O O O Cu Cu Sr Sr Cu Cu O O O O Cu Cu Sr Sr Cu Cu O O O O Cu Cu Sr Sr Cu Cu O O O O Cu Cu Sr Sr Cu Cu O O O O Cu Cu Sr Sr Cu Cu O O O O Cu", "substrate_atoms": 90, "positions_from_the_learned_potential_A": [[-3.89, 3.95, 7.42], [-2.12, 0.76, 7.66], [-1.04, 1.58, 8.43], [-3.41, 5.16, 8.21], [-9.34, 1.03, 8.52], [-1.32, 2.8, 9.37], [-2.9, 4.86, 9.77], [-2.24, 3.59, 10.47], [-3.25, 2.47, 11.04], [-1.3, 4.16, 11.66], [-0.34, 1.18, 12.18], [-3.75, 1.8, 12.42], [-1.31, 0.0, 12.73], [-2.78, 0.6, 12.95], [-3.77, 2.98, 13.52], [-0.76, 4.78, 14.12], [-4.7, 3.59, 14.69], [-0.76, 2.4, 15.25], [-3.77, 4.19, 15.85], [-2.78, 1.19, 16.42], [-1.31, 1.79, 16.65], [-3.74, 0.0, 16.95], [-0.35, 0.6, 17.17], [-1.33, 2.98, 17.74], [-3.2, 4.78, 18.34], [-2.26, 3.59, 18.91], [-3.2, 2.4, 19.48], [-1.33, 4.19, 20.07], [-0.35, 1.19, 20.64], [-3.74, 1.79, 20.87], [-1.31, 0.0, 21.17], [-2.78, 0.6, 21.39], [-3.77, 2.98, 21.96], [-0.75, 4.8, 22.57], [-4.72, 3.57, 23.12], [-0.81, 2.38, 23.58], [-3.79, 4.16, 24.32], [-2.87, 1.22, 24.65], [-1.38, 1.77, 24.94], [-3.77, 0.05, 25.28], [-0.46, 0.55, 25.46], [-1.45, 2.94, 26.05], [-3.04, 4.95, 26.69], [-2.53, 3.42, 27.14], [-3.79, 2.51, 27.38], [-8.76, 3.95, 7.42], [-7.0, 0.76, 7.66], [-5.91, 1.58, 8.43], [-8.28, 5.16, 8.21], [-4.47, 1.03, 8.52], [-6.19, 2.8, 9.37], [-7.78, 4.86, 9.77], [-7.11, 3.59, 10.47], [-8.12, 2.47, 11.04], [-6.18, 4.16, 11.66], [-5.22, 1.18, 12.18], [-8.62, 1.8, 12.42], [-6.18, 0.0, 12.73], [-7.66, 0.6, 12.95], [-8.64, 2.98, 13.52], [-5.64, 4.78, 14.12], [-9.57, 3.59, 14.69], [-5.64, 2.4, 15.25], [-8.64, 4.19, 15.85], [-7.66, 1.19, 16.42], [-6.18, 1.79, 16.65], [-8.62, 0.0, 16.95], [-5.22, 0.6, 17.17], [-6.2, 2.98, 17.74], [-8.07, 4.78, 18.34], [-7.14, 3.59, 18.91], [-8.07, 2.4, 19.48], [-6.2, 4.19, 20.07], [-5.22, 1.19, 20.64], [-8.62, 1.79, 20.87], [-6.18, 0.0, 21.17], [-7.66, 0.6, 21.39], [-8.64, 2.98, 21.96], [-5.63, 4.78, 22.57], [-9.59, 3.58, 23.1], [-5.67, 2.44, 23.78], [-8.7, 4.1, 24.34], [-7.68, 1.09, 24.79], [-6.26, 1.77, 25.12], [-8.71, 5.37, 25.34], [-5.25, 0.59, 25.63], [-6.46, 2.82, 26.34], [-8.18, 4.79, 26.79], [-7.73, 3.29, 27.28], [-8.78, 2.14, 27.4], [-2.6, 0.73, 46.34], [-4.39, 3.42, 45.76], [-6.91, 0.73, 45.79], [-0.71, 4.75, 45.8], [-0.71, 2.1, 45.8], [-4.43, 0.74, 45.89], [-6.74, 3.43, 45.76], [-1.94, 3.43, 45.62], [-9.27, 0.73, 45.61], [-8.0, 3.42, 44.47], [-3.61, 0.73, 44.17], [-9.35, 0.73, 43.07], [-1.99, 3.42, 43.04], [-5.68, 2.08, 43.07], [-5.68, 4.77, 43.07], [-9.28, 3.42, 43.13], [-2.1, 0.73, 43.03], [-6.92, 0.73, 43.02], [-4.43, 3.42, 43.07], [-3.24, 0.71, 41.63], [-8.12, 3.43, 41.72], [-4.5, 3.41, 40.31], [-6.94, 0.73, 40.31], [-0.84, 4.76, 40.31], [-0.85, 2.07, 40.31], [-4.5, 0.68, 40.31], [-6.94, 3.47, 40.31], [-2.08, 3.42, 40.31], [-9.36, 0.73, 40.31], [-8.16, 3.42, 38.94], [-3.28, 0.72, 38.94], [-9.38, 0.72, 37.57], [-2.07, 3.42, 37.57], [-5.72, 2.07, 37.57], [-5.73, 4.76, 37.57], [-9.37, 3.37, 37.57], [-2.07, 0.77, 37.57], [-6.96, 0.72, 37.57], [-4.48, 3.42, 37.57], [-3.28, 0.72, 36.21], [-8.16, 3.42, 36.2], [-4.5, 3.41, 34.83], [-6.94, 0.73, 34.83], [-0.84, 4.76, 34.84], [-0.85, 2.07, 34.84], [-4.5, 0.68, 34.84], [-6.94, 3.47, 34.84], [-2.08, 3.42, 34.84], [-9.36, 0.73, 34.84], [-7.99, 3.44, 33.31], [-3.29, 0.71, 33.46], [-9.32, 0.75, 32.18], [-1.98, 3.4, 32.1], [-5.7, 2.07, 32.14], [-5.69, 4.76, 32.13], [-9.23, 3.44, 31.95], [-2.12, 0.73, 32.05], [-6.91, 0.72, 32.33], [-4.44, 3.41, 32.04], [-3.5, 0.7, 30.82], [-8.26, 3.48, 30.37], [-4.72, 3.38, 29.45], [-7.29, 0.73, 28.8], [-0.77, 4.96, 29.22], [-0.59, 2.21, 29.06], [-4.91, 0.65, 29.64], [-7.09, 3.56, 28.81], [-1.84, 3.6, 28.63], [-9.41, 0.82, 29.86], [-3.69, 0.66, 28.22]], "relaxed_positions_A": [[-3.89, 3.95, 7.42], [-2.12, 0.76, 7.66], [-1.04, 1.58, 8.43], [-3.41, 5.16, 8.21], [-9.34, 1.03, 8.52], [-1.32, 2.8, 9.37], [-2.9, 4.86, 9.77], [-2.24, 3.59, 10.47], [-3.25, 2.47, 11.04], [-1.3, 4.16, 11.66], [-0.34, 1.18, 12.18], [-3.75, 1.8, 12.42], [-1.31, 0.0, 12.73], [-2.78, 0.6, 12.95], [-3.77, 2.98, 13.52], [-0.76, 4.78, 14.12], [-4.7, 3.59, 14.69], [-0.76, 2.4, 15.25], [-3.77, 4.19, 15.85], [-2.78, 1.19, 16.42], [-1.31, 1.79, 16.65], [-3.74, 0.0, 16.95], [-0.35, 0.6, 17.17], [-1.33, 2.98, 17.74], [-3.2, 4.78, 18.34], [-2.26, 3.59, 18.91], [-3.2, 2.4, 19.48], [-1.33, 4.19, 20.07], [-0.35, 1.19, 20.64], [-3.74, 1.79, 20.87], [-1.31, 0.0, 21.17], [-2.78, 0.6, 21.39], [-3.77, 2.98, 21.96], [-0.75, 4.8, 22.56], [-4.72, 3.57, 23.13], [-0.8, 2.37, 23.57], [-3.79, 4.16, 24.31], [-2.87, 1.21, 24.64], [-1.38, 1.77, 24.94], [-3.77, 0.05, 25.29], [-0.46, 0.54, 25.46], [-1.45, 2.96, 26.03], [-3.05, 4.94, 26.69], [-2.53, 3.41, 27.14], [-3.78, 2.47, 27.34], [-8.76, 3.95, 7.42], [-7.0, 0.76, 7.66], [-5.91, 1.58, 8.43], [-8.28, 5.16, 8.21], [-4.47, 1.03, 8.52], [-6.19, 2.8, 9.37], [-7.78, 4.86, 9.77], [-7.11, 3.59, 10.47], [-8.12, 2.47, 11.04], [-6.18, 4.16, 11.66], [-5.22, 1.18, 12.18], [-8.62, 1.8, 12.42], [-6.18, 0.0, 12.73], [-7.66, 0.6, 12.95], [-8.64, 2.98, 13.52], [-5.64, 4.78, 14.12], [-9.57, 3.59, 14.69], [-5.64, 2.4, 15.25], [-8.64, 4.19, 15.85], [-7.66, 1.19, 16.42], [-6.18, 1.79, 16.65], [-8.62, 0.0, 16.95], [-5.22, 0.6, 17.17], [-6.2, 2.98, 17.74], [-8.07, 4.78, 18.34], [-7.14, 3.59, 18.91], [-8.07, 2.4, 19.48], [-6.2, 4.19, 20.07], [-5.22, 1.19, 20.64], [-8.62, 1.79, 20.87], [-6.18, 0.0, 21.17], [-7.66, 0.6, 21.39], [-8.64, 2.98, 21.96], [-5.63, 4.78, 22.56], [-9.59, 3.58, 23.11], [-5.68, 2.43, 23.76], [-8.7, 4.1, 24.35], [-7.69, 1.09, 24.78], [-6.26, 1.77, 25.12], [-8.71, 5.37, 25.37], [-5.26, 0.59, 25.6], [-6.45, 2.85, 26.32], [-8.19, 4.78, 26.8], [-7.72, 3.27, 27.29], [-8.76, 2.1, 27.38], [-2.6, 0.72, 46.34], [-4.39, 3.41, 45.76], [-6.91, 0.72, 45.79], [-0.71, 4.74, 45.8], [-0.71, 2.08, 45.8], [-4.43, 0.72, 45.89], [-6.74, 3.41, 45.76], [-1.94, 3.41, 45.62], [-9.27, 0.72, 45.61], [-8.0, 3.41, 44.47], [-3.61, 0.71, 44.17], [-9.35, 0.72, 43.07], [-1.99, 3.41, 43.04], [-5.68, 2.06, 43.07], [-5.68, 4.75, 43.07], [-9.28, 3.4, 43.13], [-2.1, 0.72, 43.03], [-6.92, 0.72, 43.02], [-4.43, 3.41, 43.07], [-3.24, 0.7, 41.62], [-8.12, 3.41, 41.71], [-4.5, 3.4, 40.31], [-6.94, 0.71, 40.31], [-0.84, 4.75, 40.31], [-0.85, 2.05, 40.31], [-4.5, 0.66, 40.31], [-6.94, 3.45, 40.31], [-2.09, 3.4, 40.31], [-9.36, 0.72, 40.31], [-8.16, 3.4, 38.94], [-3.28, 0.71, 38.94], [-9.38, 0.71, 37.57], [-2.07, 3.4, 37.57], [-5.72, 2.05, 37.57], [-5.73, 4.75, 37.57], [-9.37, 3.36, 37.57], [-2.07, 0.76, 37.57], [-6.96, 0.71, 37.57], [-4.48, 3.41, 37.57], [-3.28, 0.71, 36.2], [-8.16, 3.4, 36.2], [-4.5, 3.4, 34.83], [-6.94, 0.71, 34.83], [-0.84, 4.75, 34.83], [-0.85, 2.05, 34.83], [-4.5, 0.66, 34.83], [-6.94, 3.45, 34.84], [-2.09, 3.4, 34.83], [-9.36, 0.72, 34.84], [-8.01, 3.43, 33.33], [-3.28, 0.69, 33.46], [-9.33, 0.73, 32.2], [-1.97, 3.39, 32.11], [-5.71, 2.06, 32.11], [-5.71, 4.74, 32.11], [-9.24, 3.44, 31.96], [-2.12, 0.7, 32.05], [-6.92, 0.71, 32.29], [-4.44, 3.4, 32.02], [-3.51, 0.68, 30.83], [-8.26, 3.46, 30.38], [-4.71, 3.36, 29.45], [-7.3, 0.71, 28.9], [-0.79, 4.97, 29.22], [-0.61, 2.23, 29.09], [-4.92, 0.66, 29.64], [-7.1, 3.53, 28.82], [-1.84, 3.6, 28.61], [-9.44, 0.84, 29.87], [-3.67, 0.66, 28.25]], "largest_force_eV_per_A": 0.057}, "notes_on_the_results": {"warnings": ["SrCu₂O₂'s bare levels, and so the dipole, are those of its partly filled plane, and may be far from a real surface's. So may the line-up, where the crystals hardly bond.", "The comparison with measurements ranked the pairs of endings by their works of separation less the learned potential's costs of cutting their faces, and wasn't repeated with this ranking."], "why_null": "Values of bare_ionisation_energy_eV, bare_electron_affinity_eV, work_of_separation_J_per_m2, interface_dipole_eV and other_endings that aren't known to be sound are left out."}, "run_times": ["structure search with the learned potential PET-MAD and D3 (160 atoms): 842 s on 16 vCPUs (AMD EPYC).", "r²SCAN+rVV10 potentials and edges of a bulk crystal in our DFT code, 2 runs (9 to 10 atoms): 8 s each on 16 vCPUs (AMD EPYC, Intel Xeon).", "HSE06 band edges of a bulk crystal in our DFT code, 2 runs (9 to 10 atoms): 11 to 16 s each on 16 vCPUs (AMD EPYC).", "r²SCAN+rVV10 relaxation of a slab in our DFT code, 5 runs (70 to 160 atoms): 68 to 662 s each on 16 vCPUs (AMD EPYC).", "r²SCAN+rVV10 single point of a slab in our DFT code, 5 runs (70 to 160 atoms): 25 to 153 s each on 16 vCPUs (AMD EPYC, Intel Xeon).", "r²SCAN+rVV10 single points of two or three slabs that differ in their far faces, for the ranking, in our DFT code (45 to 54 atoms): 67 s on 16 vCPUs (Intel Xeon).", "HSE06 band edges of SiO₂, at listed points and over the zone, in our DFT code (9 atoms): 8 s on 16 vCPUs (AMD EPYC).", "HSE06 band edges of SrCu₂O₂, at listed points and over the zone, in our DFT code (10 atoms): 11 s on 16 vCPUs (AMD EPYC)."]}